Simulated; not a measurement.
{"formula": "Nb4SiSe8", "space_group": "R3m", "property": "a calculation that gave no result", "of": {"calculation": "the phonons' Boltzmann equation", "settings": {"functional": "r2SCAN", "temperature": 300, "grain": 100}}, "method": {"name": "the phonons' Boltzmann equation, for the crystal as relaxed in r²SCAN", "program": "dft"}, "notes": ["The remaining notes are on the crystal's structure and ground state.", "r²SCAN can choose the wrong magnetic order, or give one to a crystal that really has none."], "caution": "The crystal's structure or ground state is in some doubt; see the notes after the results.", "structure": {"cell": {"a": 7.468, "c": 17.825}, "sites": [["Nb", "3a", 0, 0, 0], ["Nb", "9b", 0.1397, 0.8603, 0.8764], ["Si", "3a", 0, 0, 0.4119], ["Se", "3a", 0, 0, 0.2792], ["Se", "3a", 0, 0, 0.776], ["Se", "9b", 0.1496, 0.8504, 0.6163], ["Se", "9b", 0.1591, 0.8409, 0.116]], "relaxed_in": "r²SCAN", "starting_structure": "a guess, made by putting other elements into a structure that a learned potential had relaxed, and scaling its cell"}, "ground_state": {"method": "r²SCAN", "program": "dft", "energy_above_hull_meV_per_atom": 62, "magnetic_order": "antiferromagnetic"}, "notes_on_the_results": {"notes": ["The conductivity isn't settled, since in 1 of the first 2 pairs of displaced supercells the electrons settled with other magnetic moments than the crystal's at rest.", "The remaining notes are on the crystal's structure and ground state.", "The crystal's relaxation began in space group F-43m with 13 atoms in the primitive cell, and didn't keep that symmetry.", "Without a U, the gap in r²SCAN of a compound with moments on an open d shell can be several times too narrow."]}, "run_times": {"this_calculation": ["Drawing of randomly displaced supercells: 2 s on 4 vCPUs (AMD EPYC).", "r²SCAN single point, 4 runs (spin-polarised): from 1.9 min (78 atoms, 16 k-points) to 8.2 min (130 atoms, 2×2×2 k-mesh) on 16 vCPUs (AMD EPYC), summing to 16 min.", "Together these used 4.3 vCPU-hours."]}}